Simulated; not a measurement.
{"film": "amorphous In–Ga–Zn oxide (In:Ga:Zn = 4:2:3)", "defect": "two H in an oxygen vacancy", "series": "Pairs of H in oxygen vacancies in amorphous In–Ga–Zn oxide (In:Ga:Zn = 4:2:3), from site to site", "method": "Plane-wave PAW DFT in our DFT code, at the one k-point (¼, ¼, ¼) and at the film's own fixed lattice. r²SCAN found the structures, with the middle of a smooth cutoff at 330 eV in the searches and then at 540 eV. HSE06, DD-PBE0 and HISS are single points at those structures, at 510 eV. DD-PBE0 has 1/ε∞ = 0.267 of exact exchange, by the film's calculated ε∞, and HISS is a double range-separated hybrid. An even number of electrons was relaxed without spin, and then tested for a lower magnetic state in r²SCAN, but in the hybrids only at saddles with a narrow gap. \"HSE06, relaxed\" is no single point, but has each structure converged again in HSE06. At each charge DFT relaxed starting structures about the site, and for a full shell that stayed there a learned potential proposed more. The lowest form at the site was taken, which needn't be the lowest in the cell. Where hops were searched, it then settled, step by step, into any lower minimum that it reaches with its electrons kept, either over less than 0.2 eV or, if that minimum is no hop away, by a way no higher than its lowest hop. Values are for the settled form unless they say otherwise. At charge 0 only forms with both H on metals were searched, and others may lie lower. At +2, which was searched less widely, the pair is H₂, or one H on metal with a hydroxyl near it. A hop moves an O or H by over 1.5 Å to another site, or changes what an H is bonded to. It keeps any trapped electrons at every minimum and saddle on its way, and in r²SCAN has a barrier back of at least 0.15 eV. Its barrier is r²SCAN's highest saddle over the start, with no zero-point energy or correction for images. Where it has several, those within 0.1 eV of that one were tested too, and some lower ones, as where its prefactor is large. Its rate adds the waiting time over any of them that lengthens the wait by a quarter or more in some method. An untested one may still be the slowest. A rate is along that one way, and counts no time in any minimum but the start. A hop's end may fall further. A single hop may be undone, so these aren't the activation energies of diffusion. Climbing-image nudged elastic bands (NEBs) ran towards the likeliest neighbouring minima. A saddle was sought at each hump, and any that converged was relaxed down both sides, until saddles, or NEBs with no hump, joined the two ends, or a few rounds had run. The lowest hops found are given, with each sort of end in turn. Rates are from harmonic transition-state theory with quantum modes and no thermal expansion, times Skodje and Truhlar's tunnelling factor for a parabolic barrier. A prefactor is one saddle's rate divided by exp(−barrier/kT), so it includes the zero-point energy, which the barrier leaves out. Every method's rate has r²SCAN's prefactor, in which any other mode within 15 cm⁻¹ of zero counts as 15. The modes are the whole cell's, at the lower cutoff. Structures and charges are r²SCAN's. In, Ga and Zn count as bonded to O within 2.65, 2.35 and 2.5 Å, and to H within 2.45, 2.2 and 2.25. A bond to O is broken or made if it passes that by 0.15 Å on both sides. Coordinates are in Å from the O, the vacant site, the H or the middle of two H.", "film's_making": "The film is modelled by 6 cubic, periodic and stoichiometric cells of 168 atoms, with no surface and no hydrogen of their own. A learned potential cooled each from a melt, at 10 K/ps from 1,900 to 700 K, at no pressure. 2 more of this film's cells were dropped for beginning to crystallise. r²SCAN relaxed the cells to zero pressure, though a cube keeps a shear stress of about 1 GPa, and aged them: it put a vacancy (neutral, and +2) or a proton at each O, or a hydride beside each metal atom, relaxed, undid that and relaxed again, and kept any form that was over 0.04 eV lower with no O–O or metal–metal bond. A wider search can still find lower ones. A sputtered or ALD film isn't made so, and its structure may differ.", "known_errors": "At 34 sites r²SCAN's search was repeated with twice the effort and another seed. Of their 50 lowest barriers, 37 stayed within 0.05 eV. The rest moved by a median of 24%, and three several-fold, mostly as the defect began in another form. At the full cutoff and with opposite finite differences, 12 hops' r²SCAN prefactors moved by 0.08 of a decade (root mean square; 20%), but the harmonic approximation itself wasn't tested. Converged again in cells eight times as large, in r²SCAN at the lower cutoff, 61 barriers moved by 0.10 eV (root mean square; 12% of their mean), and most where the defect rearranges the film widely. Nine more had saddles whose filled level lay over r²SCAN's conduction edge or within 0.3 eV of it, and at least four of those ionised. Even with their electrons kept at the defect, the nine fell by 25% on average (17% in HSE06 at those structures), and two by over 75%. At the same structures, 31 r²SCAN barriers differed in VASP by 0.05 eV (root mean square; 6%). Against the RPA at the same structures, 36 barriers of defects with H were on average 12% lower in r²SCAN, and 7 to 8% in HSE06 and DD-PBE0, while HISS's scattered by 12%. For 24 of bare vacancies, the root mean square difference was 5% in HSE06 and DD-PBE0, 10% in r²SCAN and 14% in HISS.", "lab_check": "We found no measured barrier or rate that is known to be this defect's, so these values are unchecked. Models of films' anneals and transistors' drift that were built on like calculations have missed their tests against measurements.", "cell": {"atoms": "In32 Ga16 Zn24 O96", "side_Å": 13.03, "film's_density_g/cm³": 6.04}, "site": "cell 6, site 152 (InGaZn2), an O that was chosen at random, apart from its cell's others", "charges": [{"charge": "0", "start": {"vacant_O_site_in_the_perfect_film": {"its_metals_(and_how_many_O_each_has)": "Ga at 1.82 Å (4 O), Zn at 1.97 Å (4 O), Zn at 2.02 Å (5 O), In at 2.26 Å (6 O)", "Bader_charge_e": -1.3, "electron's_potential_energy_over_the_mean_at_O_eV": -0.14}, "hydrogen_is": "two H on metals", "hydrogen": [{"nearest_O_Å": 2.442, "its_metals": "Ga at 1.56 Å (2 O)", "other_H_Å": 2.573, "Bader_charge_e": -0.41}, {"nearest_O_Å": 2.73, "its_metals": "Ga at 1.67 Å (2 O), Zn at 1.84 Å (3 O)", "other_H_Å": 2.573, "Bader_charge_e": -0.47}]}, "search": "91 relaxations at neighbouring places, 38 NEBs and 35 saddles", "ionising": "It can give electrons to the conduction band, as it becomes one H on metal and a hydroxyl. In r²SCAN the lowest such way found has its top 1.07 eV over the start. That is only an upper bound, and has no rate, since the band lies well over its true edge at this k-point.", "hops": [{"hop": "H moves among the metals", "saddles_on_the_way": 1, "H_moves_Å": [1.65, 1.64], "film's_change": {"furthest_move": "Zn by 1.07 Å", "move_over_0.5_Å": "1 Zn, 1 O and 1 Ga", "bonds_broken": "3 Zn–O", "bonds_made": "3 Ga–O"}, "saddle": {"its_unstable_mode_moves_most": "H", "hydrogen": [{"nearest_O_Å": 2.472, "its_metals": "Ga at 1.57 Å (3 O)", "other_H_Å": 2.351, "Bader_charge_e": -0.39}, {"nearest_O_Å": 2.488, "its_metals": "Zn at 1.72 Å (3 O), Zn at 1.79 Å (3 O), Ga at 1.98 Å (3 O)", "other_H_Å": 2.351, "Bader_charge_e": -0.49}], "atoms_within_3.5_Å_of_the_moving_H_xyz": "H 0.00 0.00 0.00; Ga -0.13 -1.55 0.14; H -0.95 -1.06 1.87; O 2.13 1.01 0.74; O -1.41 -1.95 -1.16; O -1.74 1.30 -1.60; O 1.53 -2.30 -0.12; Zn -2.12 0.29 1.77; O 1.76 0.61 -2.20; O -0.79 1.68 2.23; In 1.22 0.95 2.56; In 1.81 2.32 -0.81; In -0.14 0.98 -2.94; In -2.81 -0.44 -1.66; O -3.32 -0.23 0.40", "imaginary_wavenumber_cm⁻¹": 135}, "end": {"hydrogen_is": "two H on metals", "hydrogen": [{"nearest_O_Å": 2.641, "its_metals": "Ga at 1.57 Å (3 O), Zn at 2.21 Å (3 O)", "other_H_Å": 2.482, "Bader_charge_e": -0.43}, {"nearest_O_Å": 2.569, "its_metals": "Zn at 1.66 Å (3 O), Zn at 1.68 Å (4 O)", "other_H_Å": 2.482, "Bader_charge_e": -0.45}]}, "end_over_the_start_eV": {"r²SCAN": 0.02, "HSE06": 0.09, "DD-PBE0": 0.1, "HISS": 0.18, "HSE06, relaxed": 0.09}, "barrier_eV": {"r²SCAN": 0.35, "HSE06": 0.39, "DD-PBE0": 0.41, "HISS": 0.48, "HSE06, relaxed": 0.4}, "barrier's_range_across_methods": {"eV": 0.13, "percent_of_their_mean": 32}, "zero-point_change_eV": -0.05, "rates": {"100 °C": {"prefactor_THz": 14.0, "log10_of_the_rate_per_second": {"r²SCAN": 8.4, "HSE06": 7.9, "DD-PBE0": 7.7, "HISS": 6.7, "HSE06, relaxed": 7.8}, "range_in_decades": 1.8, "H's_rate_over_D's": 1.2}, "250 °C": {"prefactor_THz": 11.0, "log10_of_the_rate_per_second": {"r²SCAN": 9.7, "HSE06": 9.3, "DD-PBE0": 9.1, "HISS": 8.4, "HSE06, relaxed": 9.2}, "range_in_decades": 1.3, "H's_rate_over_D's": 1.1}, "400 °C": {"prefactor_THz": 10.0, "log10_of_the_rate_per_second": {"r²SCAN": 10.4, "HSE06": 10.1, "DD-PBE0": 10.0, "HISS": 9.4, "HSE06, relaxed": 10.0}, "range_in_decades": 1.0, "H's_rate_over_D's": 1.1}}}, {"hop": "H moves among the metals", "saddles_on_the_way": 2, "at_the_highest": "a rearrangement on the way", "H_moves_Å": [3.68, 0.53], "film's_change": {"furthest_move": "Zn by 1.23 Å", "move_over_0.5_Å": "1 Zn, 1 Ga and 1 O", "bonds_broken": "2 Zn–O", "bonds_made": "2 Ga–O and 2 Zn–O"}, "saddle": {"its_unstable_mode_moves_most": "H", "hydrogen": [{"nearest_O_Å": 2.463, "its_metals": "Zn at 1.63 Å (3 O)", "other_H_Å": 2.531, "Bader_charge_e": -0.45}, {"nearest_O_Å": 2.601, "its_metals": "Ga at 1.57 Å (3 O)", "other_H_Å": 2.531, "Bader_charge_e": -0.41}], "atoms_within_3.5_Å_of_the_moving_H_xyz": "H 0.00 0.00 0.00; Zn -1.41 0.10 0.82; Ga 0.02 -2.38 0.58; O 2.20 0.40 1.02; O -1.94 0.73 -1.40; H -0.28 -1.63 1.92; In 1.80 1.71 -0.52; In -0.17 0.42 -2.58; O 1.79 0.06 -1.98; O -0.78 1.18 2.41; O -1.07 -2.49 -0.89; O 0.22 2.55 -1.72; In 1.27 0.43 2.82; O -2.98 -0.97 0.53; O 1.75 -2.74 0.20; In -2.79 -1.22 -1.59", "imaginary_wavenumber_cm⁻¹": 173}, "end": {"hydrogen_is": "two H on metals", "hydrogen": [{"nearest_O_Å": 2.559, "its_metals": "Zn at 1.66 Å (3 O), In at 2.13 Å (4 O)", "other_H_Å": 4.157, "Bader_charge_e": -0.47}, {"nearest_O_Å": 2.681, "its_metals": "Ga at 1.55 Å (3 O)", "other_H_Å": 4.157, "Bader_charge_e": -0.4}]}, "end_over_the_start_eV": {"r²SCAN": -0.64, "HSE06": -0.56, "DD-PBE0": -0.56, "HISS": -0.5, "HSE06, relaxed": -0.56}, "barrier_eV": {"r²SCAN": 0.36, "HSE06": 0.45, "DD-PBE0": 0.46, "HISS": 0.59, "HSE06, relaxed": 0.46}, "barrier's_range_across_methods": {"eV": 0.22, "percent_of_their_mean": 48}, "zero-point_change_eV": -0.08, "rates": {"100 °C": {"prefactor_THz": 49.0, "log10_of_the_rate_per_second": {"r²SCAN": 8.8, "HSE06": 7.6, "DD-PBE0": 7.4, "HISS": 5.8, "HSE06, relaxed": 7.5}, "range_in_decades": 3.0, "H's_rate_over_D's": 1.3}, "250 °C": {"prefactor_THz": 35.0, "log10_of_the_rate_per_second": {"r²SCAN": 10.0, "HSE06": 9.2, "DD-PBE0": 9.1, "HISS": 7.9, "HSE06, relaxed": 9.1}, "range_in_decades": 2.2, "H's_rate_over_D's": 1.2}, "400 °C": {"prefactor_THz": 30.0, "log10_of_the_rate_per_second": {"r²SCAN": 10.8, "HSE06": 10.1, "DD-PBE0": 10.0, "HISS": 9.1, "HSE06, relaxed": 10.0}, "range_in_decades": 1.7, "H's_rate_over_D's": 1.2}}}, {"hop": "from two H on metals to H₂", "saddles_on_the_way": 3, "H_moves_Å": [1.13, 2.89], "film's_change": {"furthest_move": "Ga by 0.82 Å", "move_over_0.5_Å": "1 Ga", "bonds_made": "2 Ga–O"}, "saddle": {"its_unstable_mode_moves_most": "H", "hydrogen": [{"nearest_O_Å": 2.43, "its_metals": "Zn at 1.91 Å (2 O), In at 2.25 Å (5 O)", "other_H_Å": 1.169, "Bader_charge_e": -0.34}, {"nearest_O_Å": 2.46, "its_metals": "Zn at 1.79 Å (2 O), Ga at 1.79 Å (3 O)", "other_H_Å": 1.169, "Bader_charge_e": -0.17}], "atoms_within_3.5_Å_of_the_moving_H_xyz": "H 0.00 0.00 0.00; H -0.07 1.08 -0.44; Zn -1.59 0.56 0.60; Ga -0.01 -1.79 -0.04; O 2.25 0.91 0.41; O -0.75 1.71 1.92; In 1.32 0.92 2.22; O -1.13 -1.96 -1.56; O 1.70 -2.35 -0.47; In 1.75 2.21 -1.12; O -1.84 1.24 -2.10; O -3.05 -0.35 -0.09; O 1.78 0.53 -2.58; In -0.12 0.95 -3.31", "imaginary_wavenumber_cm⁻¹": 1120}, "end": {"hydrogen_is": "H₂", "hydrogen": [{"nearest_O_Å": 1.896, "other_H_Å": 0.752, "Bader_charge_e": 0.05}, {"nearest_O_Å": 2.21, "its_metals": "In at 2.39 Å (5 O)", "other_H_Å": 0.752, "Bader_charge_e": -0.09}], "trapped_electrons": {"of_the_highest_filled_level": "Ga with 3 O has 24% (and gains 0.83 e), Zn with 3 O has 16% (and gains 0.31 e)", "closest_of_those_metals": "Ga–Zn at 2.50 Å, against 3.17 in the perfect film"}}, "end_over_the_start_eV": {"r²SCAN": 0.21, "HSE06": 0.29, "DD-PBE0": 0.32, "HISS": 0.51, "HSE06, relaxed": 0.17}, "barrier_eV": {"r²SCAN": 1.54, "HSE06": 1.71, "DD-PBE0": 1.75, "HISS": 1.98, "HSE06, relaxed": 1.71}, "barrier's_range_across_methods": {"eV": 0.44, "percent_of_their_mean": 25}, "zero-point_change_eV": -0.14, "rates": {"100 °C": {"prefactor_THz": 4600.0, "log10_of_the_rate_per_second": {"HSE06": -7.4, "DD-PBE0": -8.0, "HISS": -11.1, "HSE06, relaxed": -7.5}, "range_in_decades": 3.7, "H's_rate_over_D's": 4.3}, "250 °C": {"prefactor_THz": 1200.0, "log10_of_the_rate_per_second": {"HSE06": -1.4, "DD-PBE0": -1.8, "HISS": -4.0, "HSE06, relaxed": -1.4}, "range_in_decades": 2.7, "H's_rate_over_D's": 2.5}, "400 °C": {"prefactor_THz": 710.0, "log10_of_the_rate_per_second": {"HSE06": 2.1, "DD-PBE0": 1.7, "HISS": 0.0, "HSE06, relaxed": 2.0}, "range_in_decades": 2.1, "H's_rate_over_D's": 2.0}}, "notes": ["At the saddle, in r²SCAN, the highest filled level lies over the conduction edge or within 0.3 eV of it, so in a larger cell the band may take its electrons."]}]}], "note_on_the_runs": "A run of rough relaxations has up to four, with the time of all and the steps of the longest.", "run_times": ["rough r²SCAN relaxations of a search, in our DFT code, 24 runs (169 atoms): 278 to 801 s each on 8 vCPUs (AMD EPYC, Intel Xeon).", "rough r²SCAN bands, with their saddles and descents, in our DFT code, 38 runs (169 atoms): 134 to 2,276 s each on 8 vCPUs (AMD EPYC, Intel Xeon).", "r²SCAN saddle search and single point, in our DFT code, 4 runs (169 atoms): 310 to 373 s each on 8 vCPUs (AMD EPYC, Intel Xeon).", "single points in HSE06, DD-PBE0, HISS, with the search for lower states, in our DFT code, 5 runs (169 atoms): 40 to 109 s each on one H200.", "HSE06 saddle search and single point, in our DFT code, 3 runs (169 atoms): 33 to 38 s each on one H200.", "r²SCAN relaxation and single point, in our DFT code, 3 runs (169 atoms): 247 to 302 s each on 8 vCPUs (AMD EPYC).", "single points in HSE06, DD-PBE0, HISS, with the search for lower states, in our DFT code (169 atoms): 39 s on one H100.", "HSE06 relaxation and single point, in our DFT code, 3 runs (169 atoms): 21 to 28 s each on one H200.", "the whole cell's rough r²SCAN force constants, by finite differences, in our DFT code, 4 runs (169 atoms): 182 to 211 s each on one H200."]}